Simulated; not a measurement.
{"series": "Reactions with Si2H6 in the gas: exchange of ligands, by its Si–H, at a precursor's N(CH3)2", "what_changes": "the precursor, which may be a fragment of one or the product of its earlier exchanges, and may never have been made", "about": "These values are gathered from the members' own records, and the series may have further members that aren't given here. A pair of members is compared in the methods that have both. The methods disagree on it if two put it in opposite orders, each by more than any stated margin, and it's otherwise too close to tell if one is within that margin. Signs are counted likewise. A percentage is null where the mean size is within the margin. Agreement between methods doesn't show that they're right.", "quantities": [{"quantity": "the reaction's enthalpy at 298 K, in kJ/mol", "methods_and_checks": ["Single points in def2-TZVPD in PySCF, on ωB97X-D3(BJ) structures (or in a few cases ωB97X-V's) that the learned potential OrbMol-v2 proposed, with harmonic thermal terms. Each is one reaction of free molecules in the gas, which was listed by rule, and the pair may react faster in another way. Against measurements on small molecules, ωB97M-V missed three of our five marks. Its reaction enthalpies are off by 7 kJ/mol on average (8%) in 27 cases with no transition metal, which passed, and by 20 (24%) in 14 with one, which missed. Its 16 rates of abstraction are off threefold on average, which passed. Its 12 other rates are off twentyfold, and their changes between like cases by 106%, which missed. The worst are its only two of transition metals: Ti(NMe2)4 with NH3 is ten million times too slow, for no known reason, and Fe(CO)4 with H2, which changes spin, 20,000 times too fast. Its 20 activation energies are off by 7 kJ/mol (42%), which missed. In that order CCSD(T), which lacks that Ti case, is off by 6%, 16%, elevenfold, eightfold and 21%. Four more cases have no calculated rate. Nearly all the rates are of silanes and germanes, and none is of Mo, W, Ru, Rh or Ir, nor of an exchange between centres, a silylation, an addition to an oxo or a transfer of O."], "members": [{"member": "Al(N(CH3)2)3 + Si2H6 → AlH(N(CH3)2)2 + CH3N(CH3)SiH2SiH3", "ωB97M-V": 34.9, "PW6B95-D3(BJ)": 36.7, "PBE0-D3(BJ)": 34.3, "r²SCAN-D4": 39.1}, {"member": "Hf(N(CH3)2)3Cp + Si2H6 → HfH(N(CH3)2)2Cp + CH3N(CH3)SiH2SiH3 (Cp is cyclopentadienyl, C5H5)", "ωB97M-V": 43.9, "PW6B95-D3(BJ)": 47.1, "PBE0-D3(BJ)": 46.1, "r²SCAN-D4": 50.2}, {"member": "Hf(N(CH3)2)4 + Si2H6 → HfH(N(CH3)2)3 + CH3N(CH3)SiH2SiH3", "ωB97M-V": 50.7, "PW6B95-D3(BJ)": 53.3, "PBE0-D3(BJ)": 55.1, "r²SCAN-D4": 57.0}, {"member": "Mo((CH3)3CN)2(N(CH3)2)2 + Si2H6 → MoH((CH3)3CN)2(N(CH3)2) + CH3N(CH3)SiH2SiH3", "ωB97M-V": 7.0, "PW6B95-D3(BJ)": 16.4, "PBE0-D3(BJ)": 19.0, "r²SCAN-D4": 23.9}, {"member": "Mo(N(CH3)2)4 + Si2H6 → MoH(N(CH3)2)3 + CH3N(CH3)SiH2SiH3 (MoH(N(CH3)2)3 as a triplet)", "note": "Its own record has doubts.", "ωB97M-V": 37.2, "PW6B95-D3(BJ)": 45.3, "PBE0-D3(BJ)": 36.4, "r²SCAN-D4": 35.0}, {"member": "Nb((CH3)3CN)(N(CH3)2)3 + Si2H6 → NbH((CH3)3CN)(N(CH3)2)2 + CH3N(CH3)SiH2SiH3", "ωB97M-V": 42.9, "PW6B95-D3(BJ)": 50.1, "PBE0-D3(BJ)": 48.9, "r²SCAN-D4": 53.3}, {"member": "Nb(N(CH3)2)5 + Si2H6 → NbH(N(CH3)2)4 + CH3N(CH3)SiH2SiH3", "ωB97M-V": 17.5, "PW6B95-D3(BJ)": 26.3, "PBE0-D3(BJ)": 15.9, "r²SCAN-D4": 29.2}, {"member": "Sb(N(CH3)2)3 + Si2H6 → SbH(N(CH3)2)2 + CH3N(CH3)SiH2SiH3", "ωB97M-V": -26.5, "PW6B95-D3(BJ)": -24.5, "PBE0-D3(BJ)": -26.0, "r²SCAN-D4": -22.3}, {"member": "Sc(N(CH3)2)3 + Si2H6 → ScH(N(CH3)2)2 + CH3N(CH3)SiH2SiH3", "note": "Its own record has doubts.", "ωB97M-V": 54.2, "PW6B95-D3(BJ)": 60.4, "PBE0-D3(BJ)": 60.2, "r²SCAN-D4": 64.9}, {"member": "Si(CH3)3(N(CH3)2) + Si2H6 → SiH(CH3)3 + CH3N(CH3)SiH2SiH3", "ωB97M-V": 16.9, "PW6B95-D3(BJ)": 13.9, "PBE0-D3(BJ)": 14.9, "r²SCAN-D4": 16.4}, {"member": "SiH(N(CH3)2)3 + Si2H6 → SiH2(N(CH3)2)2 + CH3N(CH3)SiH2SiH3", "ωB97M-V": 33.1, "PW6B95-D3(BJ)": 28.9, "PBE0-D3(BJ)": 30.4, "r²SCAN-D4": 32.4}, {"member": "Sn(N(CH3)2)4 + Si2H6 → SnH(N(CH3)2)3 + CH3N(CH3)SiH2SiH3", "ωB97M-V": -38.0, "PW6B95-D3(BJ)": -38.2, "PBE0-D3(BJ)": -39.3, "r²SCAN-D4": -37.3}, {"member": "Ta((CH3)3CN)(N(CH3)2)3 + Si2H6 → TaH((CH3)3CN)(N(CH3)2)2 + CH3N(CH3)SiH2SiH3", "ωB97M-V": 47.8, "PW6B95-D3(BJ)": 53.7, "PBE0-D3(BJ)": 51.6, "r²SCAN-D4": 55.3}, {"member": "Ta(N(CH3)2)5 + Si2H6 → TaH(N(CH3)2)4 + CH3N(CH3)SiH2SiH3", "ωB97M-V": 24.3, "PW6B95-D3(BJ)": 30.6, "PBE0-D3(BJ)": 22.5, "r²SCAN-D4": 29.2}, {"member": "Ti(N(CH3)2)2Cl2 + Si2H6 → TiH(N(CH3)2)Cl2 + CH3N(CH3)SiH2SiH3", "ωB97M-V": 79.3, "PW6B95-D3(BJ)": 89.5, "PBE0-D3(BJ)": 90.8, "r²SCAN-D4": 99.1}, {"member": "Ti(N(CH3)2)3Cp + Si2H6 → TiH(N(CH3)2)2Cp + CH3N(CH3)SiH2SiH3 (Cp is cyclopentadienyl, C5H5)", "ωB97M-V": 27.4, "PW6B95-D3(BJ)": 34.7, "PBE0-D3(BJ)": 35.0, "r²SCAN-D4": 44.0}, {"member": "Ti(N(CH3)2)4 + Si2H6 → TiH(N(CH3)2)3 + CH3N(CH3)SiH2SiH3", "ωB97M-V": 49.5, "PW6B95-D3(BJ)": 54.7, "PBE0-D3(BJ)": 58.5, "r²SCAN-D4": 63.1}, {"member": "V(N(CH3)2)4 + Si2H6 → VH(N(CH3)2)3 + CH3N(CH3)SiH2SiH3", "ωB97M-V": 52.5, "PW6B95-D3(BJ)": 59.3, "PBE0-D3(BJ)": 60.1, "r²SCAN-D4": 66.7}, {"member": "W((CH3)3CN)2(N(CH3)2)2 + Si2H6 → WH((CH3)3CN)2(N(CH3)2) + CH3N(CH3)SiH2SiH3", "ωB97M-V": 17.9, "PW6B95-D3(BJ)": 24.9, "PBE0-D3(BJ)": 26.6, "r²SCAN-D4": 30.1}, {"member": "Zr(N(CH3)2)4 + Si2H6 → ZrH(N(CH3)2)3 + CH3N(CH3)SiH2SiH3", "ωB97M-V": 49.5, "PW6B95-D3(BJ)": 53.4, "PBE0-D3(BJ)": 55.7, "r²SCAN-D4": 57.8}], "agreement": {"margin": 4.0, "all methods": {"on_each_member's_sign": {"agree": 20, "disagree": 0}, "on_each_pair's_order": {"agree": 154, "disagree": 6, "too_close_to_tell": 30}}, "PW6B95-D3(BJ) against ωB97M-V": {"on_each_member's_sign": {"agree": 20, "disagree": 0}, "on_each_pair's_order": {"agree": 161, "disagree": 1, "too_close_to_tell": 28}, "mean_difference": 4.72, "mean_absolute_difference_as_percent_of_the_mean_size": 14.6, "mean_absolute_difference_in_changes_between_members_as_percent_of_their_mean_size": 15.0}, "PBE0-D3(BJ) against ωB97M-V": {"on_each_member's_sign": {"agree": 20, "disagree": 0}, "on_each_pair's_order": {"agree": 161, "disagree": 3, "too_close_to_tell": 26}, "mean_difference": 3.74, "mean_absolute_difference_as_percent_of_the_mean_size": 12.8, "mean_absolute_difference_in_changes_between_members_as_percent_of_their_mean_size": 18.9}, "r²SCAN-D4 against ωB97M-V": {"on_each_member's_sign": {"agree": 20, "disagree": 0}, "on_each_pair's_order": {"agree": 158, "disagree": 4, "too_close_to_tell": 28}, "mean_difference": 8.25, "mean_absolute_difference_as_percent_of_the_mean_size": 22.9, "mean_absolute_difference_in_changes_between_members_as_percent_of_their_mean_size": 25.0}}}, {"quantity": "the enthalpy of the fastest path's highest saddle over the free reactants at 298 K, in kJ/mol", "methods_and_checks": ["Single points in def2-TZVPD in PySCF, on ωB97X-D3(BJ) structures (or in a few cases ωB97X-V's) that the learned potential OrbMol-v2 proposed, with harmonic thermal terms. Each is one reaction of free molecules in the gas, which was listed by rule, and the pair may react faster in another way. Against measurements on small molecules, ωB97M-V missed three of our five marks. Its reaction enthalpies are off by 7 kJ/mol on average (8%) in 27 cases with no transition metal, which passed, and by 20 (24%) in 14 with one, which missed. Its 16 rates of abstraction are off threefold on average, which passed. Its 12 other rates are off twentyfold, and their changes between like cases by 106%, which missed. The worst are its only two of transition metals: Ti(NMe2)4 with NH3 is ten million times too slow, for no known reason, and Fe(CO)4 with H2, which changes spin, 20,000 times too fast. Its 20 activation energies are off by 7 kJ/mol (42%), which missed. In that order CCSD(T), which lacks that Ti case, is off by 6%, 16%, elevenfold, eightfold and 21%. Four more cases have no calculated rate. Nearly all the rates are of silanes and germanes, and none is of Mo, W, Ru, Rh or Ir, nor of an exchange between centres, a silylation, an addition to an oxo or a transfer of O."], "members": [{"member": "Al(N(CH3)2)3 + Si2H6 → AlH(N(CH3)2)2 + CH3N(CH3)SiH2SiH3", "ωB97M-V": 13.3, "PW6B95-D3(BJ)": 7.0, "PBE0-D3(BJ)": 4.6, "r²SCAN-D4": 11.6}, {"member": "Hf(N(CH3)2)3Cp + Si2H6 → HfH(N(CH3)2)2Cp + CH3N(CH3)SiH2SiH3 (Cp is cyclopentadienyl, C5H5)", "ωB97M-V": 23.9, "PW6B95-D3(BJ)": 17.0, "PBE0-D3(BJ)": 24.8, "r²SCAN-D4": 31.1}, {"member": "Hf(N(CH3)2)4 + Si2H6 → HfH(N(CH3)2)3 + CH3N(CH3)SiH2SiH3", "ωB97M-V": 13.4, "PW6B95-D3(BJ)": 5.5, "PBE0-D3(BJ)": 10.6, "r²SCAN-D4": 15.5}, {"member": "Mo((CH3)3CN)2(N(CH3)2)2 + Si2H6 → MoH((CH3)3CN)2(N(CH3)2) + CH3N(CH3)SiH2SiH3", "ωB97M-V": 39.2, "PW6B95-D3(BJ)": 30.4, "PBE0-D3(BJ)": 30.8, "r²SCAN-D4": 39.9}, {"member": "Mo(N(CH3)2)4 + Si2H6 → MoH(N(CH3)2)3 + CH3N(CH3)SiH2SiH3 (MoH(N(CH3)2)3 as a triplet)", "note": "Its own record has doubts.", "ωB97M-V": 15.6, "PW6B95-D3(BJ)": 14.9, "PBE0-D3(BJ)": 18.2, "r²SCAN-D4": 15.6}, {"member": "Nb(N(CH3)2)5 + Si2H6 → NbH(N(CH3)2)4 + CH3N(CH3)SiH2SiH3", "ωB97M-V": 43.3, "PW6B95-D3(BJ)": 36.7, "PBE0-D3(BJ)": 41.0, "r²SCAN-D4": 50.0}, {"member": "Sb(N(CH3)2)3 + Si2H6 → SbH(N(CH3)2)2 + CH3N(CH3)SiH2SiH3", "ωB97M-V": 52.1, "PW6B95-D3(BJ)": 44.8, "PBE0-D3(BJ)": 41.6, "r²SCAN-D4": 44.4}, {"member": "Sc(N(CH3)2)3 + Si2H6 → ScH(N(CH3)2)2 + CH3N(CH3)SiH2SiH3", "note": "Its own record has doubts.", "ωB97M-V": -20.7, "PW6B95-D3(BJ)": -25.6, "PBE0-D3(BJ)": -27.0, "r²SCAN-D4": -24.3}, {"member": "Si(CH3)3(N(CH3)2) + Si2H6 → SiH(CH3)3 + CH3N(CH3)SiH2SiH3", "ωB97M-V": 118.7, "PW6B95-D3(BJ)": 112.1, "PBE0-D3(BJ)": 108.1, "r²SCAN-D4": 113.2}, {"member": "SiH(N(CH3)2)3 + Si2H6 → SiH2(N(CH3)2)2 + CH3N(CH3)SiH2SiH3", "ωB97M-V": 90.7, "PW6B95-D3(BJ)": 82.8, "PBE0-D3(BJ)": 82.3, "r²SCAN-D4": 90.5}, {"member": "Sn(N(CH3)2)4 + Si2H6 → SnH(N(CH3)2)3 + CH3N(CH3)SiH2SiH3", "ωB97M-V": 28.6, "PW6B95-D3(BJ)": 21.4, "PBE0-D3(BJ)": 19.2, "r²SCAN-D4": 21.0}, {"member": "Ta((CH3)3CN)(N(CH3)2)3 + Si2H6 → TaH((CH3)3CN)(N(CH3)2)2 + CH3N(CH3)SiH2SiH3", "ωB97M-V": 25.9, "PW6B95-D3(BJ)": 15.5, "PBE0-D3(BJ)": 21.3, "r²SCAN-D4": 30.5}, {"member": "Ta(N(CH3)2)5 + Si2H6 → TaH(N(CH3)2)4 + CH3N(CH3)SiH2SiH3", "ωB97M-V": 34.4, "PW6B95-D3(BJ)": 31.9, "PBE0-D3(BJ)": 28.8, "r²SCAN-D4": 39.8}, {"member": "Ti(N(CH3)2)2Cl2 + Si2H6 → TiH(N(CH3)2)Cl2 + CH3N(CH3)SiH2SiH3", "ωB97M-V": 49.1, "PW6B95-D3(BJ)": 39.0, "PBE0-D3(BJ)": 40.7, "r²SCAN-D4": 48.9}, {"member": "Ti(N(CH3)2)3Cp + Si2H6 → TiH(N(CH3)2)2Cp + CH3N(CH3)SiH2SiH3 (Cp is cyclopentadienyl, C5H5)", "ωB97M-V": 48.5, "PW6B95-D3(BJ)": 38.8, "PBE0-D3(BJ)": 45.4, "r²SCAN-D4": 52.6}, {"member": "Ti(N(CH3)2)4 + Si2H6 → TiH(N(CH3)2)3 + CH3N(CH3)SiH2SiH3", "ωB97M-V": 42.2, "PW6B95-D3(BJ)": 34.3, "PBE0-D3(BJ)": 33.5, "r²SCAN-D4": 39.7}, {"member": "V(N(CH3)2)4 + Si2H6 → VH(N(CH3)2)3 + CH3N(CH3)SiH2SiH3", "ωB97M-V": 43.4, "PW6B95-D3(BJ)": 36.7, "PBE0-D3(BJ)": 38.3, "r²SCAN-D4": 41.8}, {"member": "W((CH3)3CN)2(N(CH3)2)2 + Si2H6 → WH((CH3)3CN)2(N(CH3)2) + CH3N(CH3)SiH2SiH3", "ωB97M-V": 39.1, "PW6B95-D3(BJ)": 27.4, "PBE0-D3(BJ)": 29.7, "r²SCAN-D4": 38.3}, {"member": "Zr(N(CH3)2)4 + Si2H6 → ZrH(N(CH3)2)3 + CH3N(CH3)SiH2SiH3", "ωB97M-V": 11.9, "PW6B95-D3(BJ)": 4.0, "PBE0-D3(BJ)": 8.5, "r²SCAN-D4": 16.0}], "agreement": {"margin": 4.0, "all methods": {"on_each_member's_sign": {"agree": 18, "disagree": 0, "too_close_to_tell": 1}, "on_each_pair's_order": {"agree": 137, "disagree": 6, "too_close_to_tell": 28}}, "PW6B95-D3(BJ) against ωB97M-V": {"on_each_member's_sign": {"agree": 18, "disagree": 0, "too_close_to_tell": 1}, "on_each_pair's_order": {"agree": 145, "disagree": 1, "too_close_to_tell": 25}, "mean_difference": -7.26, "mean_absolute_difference_as_percent_of_the_mean_size": 18.3, "mean_absolute_difference_in_changes_between_members_as_percent_of_their_mean_size": 9.0}, "PBE0-D3(BJ) against ωB97M-V": {"on_each_member's_sign": {"agree": 19, "disagree": 0}, "on_each_pair's_order": {"agree": 144, "disagree": 1, "too_close_to_tell": 26}, "mean_difference": -5.91, "mean_absolute_difference_as_percent_of_the_mean_size": 15.8, "mean_absolute_difference_in_changes_between_members_as_percent_of_their_mean_size": 13.7}, "r²SCAN-D4 against ωB97M-V": {"on_each_member's_sign": {"agree": 19, "disagree": 0}, "on_each_pair's_order": {"agree": 143, "disagree": 2, "too_close_to_tell": 26}, "mean_difference": 0.184, "mean_absolute_difference_as_percent_of_the_mean_size": 8.8, "mean_absolute_difference_in_changes_between_members_as_percent_of_their_mean_size": 16.5}}}]}